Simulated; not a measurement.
{"material": "Pmn2₁ AgCu₂PS₄(010) on Pnma BaH₂(100)", "family": "junctions of semiconductors and insulators", "design": {"substrate": "BaH2", "film": "AgCu2PS4", "fit": 1}, "method": "One abrupt interface between two stoichiometric slabs in vacuum, at 0 K, with the film strained to the substrate. Indices are on the axes of each space group's standard setting. Each crystal was relaxed beforehand in r²SCAN+rVV10 in VASP. The learned potential PET-MAD ranked its faces and endings, and with D3 chose the arrangement, and but for magnetic metals and some other magnets set the film's thinning and inner displacements and each slab's far face, which DFT holds as they are. r²SCAN+rVV10 in our DFT code (PAW, 480 eV, dipole correction) relaxed up to 6 Å on each side of the interface, and the same atoms of each slab alone, for up to three pairs of endings. The values are those of the pair with the highest work of separation less the cost of its two cuts, which is the potential's less what the bare slabs gain in DFT. Band edges are those of the unstrained bulk crystals in HSE06, plus any spin–orbit shift, lined up by the atoms' potentials in each slab's middle, and followed to the interface along any field there. The spin–orbit shifts of BaH₂ and AgCu₂PS₄ are from r²SCAN in VASP.", "check_against_measurements": {"summary": "The valence offsets were compared with published measurements on 103 pairs, whatever face was measured, and the conduction offsets on 40, many of them derived from measured gaps. They were 0.91 and 0.93 eV off (root mean square). Half of the valence offsets were within 0.38 eV, but 19 missed by over 1 eV, and the worst by 3.9 eV. Sorted afterwards, those with a face that is said to be made neutral by a partly filled plane, or with a warning of a field, did no better than predicting no change, and those with a gap of over 6 eV were about 1.2 eV off. The work and the dipole are unchecked. About a fifth of the library was added after this comparison: most of its magnets, ordered alloys and semimetals, every crystal of over 24 atoms, and those with Pr, Nd or a noble gas.", "properties": {"valence offset": {"bar": "missed, with a mean error in a change of 0.92 eV, against a bar of 0.35 and 1.76 for predicting no change", "least_change_taken_as_resolved": "0.95 eV"}, "conduction offset": {"bar": "missed, with a mean error in a change of 0.70 eV, against a bar of 0.35 and 1.42 for predicting no change", "least_change_taken_as_resolved": "0.95 eV"}}}, "warnings": ["Nothing tests how far the two crystals would react in time, or whether this interface could be grown. Other faces, endings or oxygen contents can give very different values."], "caution": "Some of these results are doubtful; see the notes after them.", "substrate": {"formula": "BaH2", "space_group": "Pnma", "lattice_lengths_A": [6.746, 4.127, 7.827], "face": "(100)", "cells_in_the_ending": 1, "outer_planes_before_relaxing": "H, H at 0.8 Å, Ba₂ at 1.5 Å, H at 2.2 Å", "on_the_relaxed_bare_face": "each element's outermost atom lies at a depth of 0.0 Å for H and 0.9 Å for Ba", "hse06_gap_eV": 3.79, "r2scan_rvv10_gap_without_spin_orbit_coupling_eV": 3.29, "spin_orbit_coupling_included": true, "bare_ionisation_energy_eV": 5.56, "bare_electron_affinity_eV": 1.77}, "film": {"formula": "AgCu2PS4", "space_group": "Pmn2_1", "lattice_lengths_A": [7.581, 6.244, 6.148], "face": "(010)", "cells_in_the_ending": 1, "outer_planes_before_relaxing": "Cu₂S₂, PS at 0.8 Å, AgS at 1.2 Å, AgS at 3.0 Å", "on_the_relaxed_bare_face": "each element's outermost atom lies at a depth of 0.0 Å for S, 0.7 Å for Cu, 0.9 Å for P and 1.1 Å for Ag", "note": "The lattice lengths are the unstrained crystal's, and the bare levels the strained film's.", "hse06_gap_eV": 2.49, "r2scan_rvv10_gap_without_spin_orbit_coupling_eV": 1.58, "spin_orbit_coupling_included": true, "bare_ionisation_energy_eV": 5.93, "bare_electron_affinity_eV": 3.44}, "fit": "2 cells of AgCu₂PS₄(010) on 3 of BaH₂(100), with [100] along [001], in 96.9 Å² and 204 atoms; the film is strained by +3.2% and +0.7% in the plane and −1.9% along its normal", "values": {"valence_offset_eV": 0.73, "conduction_offset_eV": -0.57, "work_of_separation_J_per_m2": 0.91, "shortest_distance_across_A": 1.59, "interface_dipole_eV": 1.1, "alignment": "straddling (type I), with the lower conduction edge in AgCu₂PS₄ and the higher valence edge in AgCu₂PS₄"}, "standard_errors": {}, "definitions": {"valence_offset_eV": "The film's valence edge less the substrate's.", "conduction_offset_eV": "The film's conduction edge less the substrate's.", "work_of_separation_J_per_m2": "The energy to part the interface into two relaxed slabs, with the film still strained.", "shortest_distance_across_A": "The shortest distance between an atom of the substrate and one of the film.", "interface_dipole_eV": "How far joining raises the film's levels against the substrate's, from where a common vacuum level puts them."}, "search": ["the learned potential PET-MAD, with D3's dispersion, relaxed 32 placings, and has a work of separation of 1.01 J/m² for this one", "BaH₂ ends, before relaxing and in one cell of its face, in H, H at 0.8 Å, Ba₂ at 1.5 Å, H at 2.2 Å", "AgCu₂PS₄ ends, before relaxing and in one cell of its face, in Cu₂S₂, PS at 0.8 Å, AgS at 1.2 Å, AgS at 3.0 Å"], "other_endings": [], "bonding": "shortest distance across 1.59 Å (Cu–H, the film's atom first); contacts within 1.17 times their covalent radii and 0.7 Å of both atoms' shortest: Cu–H 4.1 per nm² at 1.59–1.61 Å, S–Ba 8.3 per nm² at 3.23–3.64 Å, Ag–Ba 1.0 per nm² at 3.53 Å, P–Ba 1.0 per nm² at 3.66 Å", "structure": {"cell_A": [[0.0, 7.827, 0.0], [-12.382, 0.0, 0.0], [0.0, 0.0, 50.4]], "symbols": "H H Ba Ba H H H H Ba Ba H H H H Ba Ba H H H H Ba Ba H H H H Ba Ba H H H H Ba Ba H H H H Ba Ba H H H H Ba Ba H H H H Ba Ba H H H H Ba Ba H H H H Ba Ba H H H H Ba Ba H H H H Ba Ba H H H H Ba Ba H H H H Ba Ba H H H H Ba Ba H H H H Ba Ba H H H H Ba Ba H H S S Cu Cu S P Ag S S Ag P S Cu Cu S S S S Cu Cu S P Ag S S Ag P S Cu Cu S S S S Cu Cu S P Ag S S Ag P S Cu Cu S S S S Cu Cu S P Ag S S Ag P S Cu Cu S S S S Cu Cu S P Ag S S Ag P S Cu Cu S S S S Cu Cu S P Ag S S Ag P S Cu Cu S S", "substrate_atoms": 108, "positions_from_the_learned_potential_A": [[-5.15, 5.33, 6.73], [-5.15, 0.62, 7.06], [-7.22, 6.83, 7.66], [-5.16, 3.04, 8.0], [-7.22, 4.38, 8.64], [-7.22, 1.41, 9.3], [-5.16, 6.38, 9.78], [-5.16, 3.36, 10.58], [-7.22, 4.82, 11.21], [-5.16, 0.87, 11.3], [-7.22, 7.28, 11.98], [-7.22, 2.49, 12.76], [-5.16, 5.34, 13.16], [-5.16, 0.55, 13.94], [-7.22, 6.93, 14.58], [-5.16, 3.02, 14.71], [-7.22, 4.46, 15.35], [-7.22, 1.43, 16.13], [-5.16, 6.4, 16.53], [-5.16, 3.36, 17.31], [-7.22, 4.81, 17.95], [-5.16, 0.89, 18.08], [-7.22, 7.28, 18.72], [-7.22, 2.49, 19.5], [-5.16, 5.34, 19.9], [-5.16, 0.55, 20.69], [-7.2, 6.91, 21.35], [-5.16, 2.96, 21.53], [-7.17, 4.44, 22.15], [-7.14, 1.34, 23.0], [-5.18, 6.49, 23.56], [-5.17, 3.37, 24.11], [-7.23, 4.79, 24.81], [-5.18, 0.98, 25.15], [-7.61, 7.19, 25.92], [-7.57, 2.44, 25.96], [-1.03, 5.33, 6.73], [-1.03, 0.62, 7.06], [-3.09, 6.83, 7.66], [-1.03, 3.04, 8.0], [-3.09, 4.38, 8.64], [-3.09, 1.41, 9.3], [-1.03, 6.38, 9.78], [-1.03, 3.36, 10.58], [-3.09, 4.82, 11.21], [-1.03, 0.87, 11.3], [-3.1, 7.28, 11.98], [-3.1, 2.49, 12.76], [-1.03, 5.34, 13.16], [-1.03, 0.55, 13.94], [-3.1, 6.93, 14.58], [-1.03, 3.02, 14.71], [-3.1, 4.46, 15.35], [-3.1, 1.43, 16.13], [-1.03, 6.4, 16.53], [-1.03, 3.36, 17.31], [-3.1, 4.81, 17.95], [-1.03, 0.89, 18.08], [-3.1, 7.28, 18.72], [-3.1, 2.49, 19.5], [-1.03, 5.34, 19.9], [-1.03, 0.55, 20.69], [-3.13, 6.9, 21.35], [-1.04, 3.07, 21.41], [-3.17, 4.44, 22.14], [-3.23, 1.34, 22.95], [-1.28, 6.28, 23.21], [-1.1, 3.41, 23.92], [-3.08, 4.77, 24.81], [-0.94, 0.87, 24.56], [-2.57, 7.21, 25.77], [-2.61, 2.35, 25.85], [-9.28, 5.33, 6.73], [-9.28, 0.62, 7.06], [-11.34, 6.83, 7.66], [-9.28, 3.04, 8.0], [-11.35, 4.38, 8.64], [-11.35, 1.41, 9.3], [-9.29, 6.38, 9.78], [-9.28, 3.36, 10.58], [-11.35, 4.82, 11.21], [-9.29, 0.87, 11.3], [-11.35, 7.28, 11.98], [-11.35, 2.49, 12.76], [-9.29, 5.34, 13.16], [-9.29, 0.55, 13.94], [-11.35, 6.93, 14.58], [-9.29, 3.02, 14.71], [-11.35, 4.46, 15.35], [-11.35, 1.43, 16.13], [-9.29, 6.4, 16.53], [-9.29, 3.36, 17.31], [-11.35, 4.81, 17.95], [-9.29, 0.89, 18.08], [-11.35, 7.28, 18.72], [-11.35, 2.49, 19.5], [-9.29, 5.34, 19.9], [-9.29, 0.55, 20.69], [-11.34, 6.96, 21.44], [-9.29, 3.05, 21.43], [-11.34, 4.47, 22.04], [-11.34, 1.6, 22.55], [-8.99, 6.34, 23.27], [-9.25, 3.42, 23.97], [-11.39, 4.65, 24.69], [-9.41, 0.89, 24.69], [-11.35, 7.2, 24.1], [-11.41, 2.11, 25.2], [-7.61, 7.12, 43.67], [-7.61, 2.7, 43.67], [-5.5, 6.99, 42.95], [-5.49, 2.82, 42.96], [-4.25, 0.99, 43.21], [-8.36, 1.0, 42.81], [-2.23, 4.92, 42.52], [-4.77, 4.91, 42.45], [-7.92, 1.0, 40.75], [-5.36, 1.0, 40.77], [-5.3, 4.91, 40.43], [-7.36, 4.91, 40.17], [-2.22, 6.88, 39.68], [-2.22, 2.94, 39.68], [-4.5, 6.63, 39.57], [-4.5, 3.2, 39.57], [-7.61, 7.12, 37.52], [-7.6, 2.69, 37.53], [-5.31, 6.87, 37.43], [-5.31, 2.96, 37.43], [-4.3, 1.0, 36.86], [-8.42, 0.99, 36.64], [-2.29, 4.91, 36.44], [-4.82, 4.91, 36.36], [-7.91, 1.0, 34.63], [-5.38, 1.0, 34.54], [-5.32, 4.91, 34.34], [-7.4, 4.91, 34.12], [-2.22, 6.88, 33.55], [-2.22, 2.95, 33.55], [-4.51, 6.61, 33.46], [-4.51, 3.21, 33.46], [-7.64, 7.11, 31.41], [-7.62, 2.67, 31.4], [-5.36, 6.88, 31.34], [-5.35, 2.94, 31.34], [-4.26, 0.99, 30.82], [-8.45, 0.98, 30.51], [-2.27, 4.9, 30.08], [-4.81, 4.92, 30.33], [-7.91, 0.93, 28.49], [-5.42, 1.01, 28.64], [-5.44, 4.9, 28.37], [-7.5, 4.87, 28.17], [-2.36, 6.89, 27.33], [-2.32, 2.83, 27.34], [-4.67, 6.52, 27.37], [-4.63, 3.25, 27.41], [-1.42, 7.12, 43.67], [-1.42, 2.7, 43.67], [-11.69, 6.99, 42.95], [-11.68, 2.82, 42.96], [-10.44, 0.99, 43.21], [-2.17, 1.0, 42.81], [-8.42, 4.92, 42.52], [-10.96, 4.91, 42.45], [-1.73, 1.0, 40.75], [-11.55, 1.0, 40.77], [-11.49, 4.91, 40.43], [-1.17, 4.91, 40.17], [-8.41, 6.88, 39.68], [-8.41, 2.94, 39.68], [-10.69, 6.63, 39.57], [-10.69, 3.2, 39.57], [-1.41, 7.12, 37.52], [-1.41, 2.69, 37.53], [-11.5, 6.87, 37.43], [-11.51, 2.96, 37.43], [-10.49, 1.0, 36.86], [-2.22, 0.99, 36.64], [-8.48, 4.91, 36.44], [-11.01, 4.91, 36.36], [-1.72, 1.0, 34.63], [-11.57, 1.0, 34.54], [-11.51, 4.91, 34.34], [-1.21, 4.91, 34.12], [-8.42, 6.88, 33.55], [-8.41, 2.95, 33.55], [-10.7, 6.61, 33.46], [-10.7, 3.21, 33.46], [-1.46, 7.09, 31.37], [-1.43, 2.72, 31.35], [-11.56, 6.96, 31.38], [-11.52, 2.98, 31.34], [-10.52, 1.03, 30.67], [-2.2, 0.99, 30.5], [-8.65, 4.88, 30.56], [-11.16, 4.99, 30.27], [-1.71, 0.95, 28.44], [-11.56, 1.01, 28.29], [-11.43, 4.93, 28.23], [-1.15, 4.87, 27.69], [-8.34, 6.83, 27.3], [-8.24, 2.86, 27.35], [-10.66, 6.61, 27.24], [-10.55, 3.26, 27.43]], "relaxed_positions_A": [[-5.15, 5.33, 6.73], [-5.15, 0.62, 7.06], [-7.22, 6.83, 7.66], [-5.16, 3.04, 8.0], [-7.22, 4.38, 8.64], [-7.22, 1.41, 9.3], [-5.16, 6.38, 9.78], [-5.16, 3.36, 10.58], [-7.22, 4.82, 11.21], [-5.16, 0.87, 11.3], [-7.22, 7.28, 11.98], [-7.22, 2.49, 12.76], [-5.16, 5.34, 13.16], [-5.16, 0.55, 13.94], [-7.22, 6.93, 14.58], [-5.16, 3.02, 14.71], [-7.22, 4.46, 15.35], [-7.22, 1.43, 16.13], [-5.16, 6.4, 16.53], [-5.16, 3.36, 17.31], [-7.22, 4.81, 17.95], [-5.16, 0.89, 18.08], [-7.22, 7.28, 18.72], [-7.22, 2.49, 19.5], [-5.16, 5.34, 19.9], [-5.16, 0.55, 20.69], [-7.19, 6.91, 21.31], [-5.17, 2.96, 21.49], [-7.16, 4.45, 22.13], [-7.09, 1.33, 23.03], [-5.17, 6.47, 23.6], [-5.18, 3.35, 24.11], [-7.25, 4.78, 24.76], [-5.22, 0.96, 25.07], [-7.61, 7.2, 25.95], [-7.62, 2.43, 25.98], [-1.03, 5.33, 6.73], [-1.03, 0.62, 7.06], [-3.09, 6.83, 7.66], [-1.03, 3.04, 8.0], [-3.09, 4.38, 8.64], [-3.09, 1.41, 9.3], [-1.03, 6.38, 9.78], [-1.03, 3.36, 10.58], [-3.09, 4.82, 11.21], [-1.03, 0.87, 11.3], [-3.1, 7.28, 11.98], [-3.1, 2.49, 12.76], [-1.03, 5.34, 13.16], [-1.03, 0.55, 13.94], [-3.1, 6.93, 14.58], [-1.03, 3.02, 14.71], [-3.1, 4.46, 15.35], [-3.1, 1.43, 16.13], [-1.03, 6.4, 16.53], [-1.03, 3.36, 17.31], [-3.1, 4.81, 17.95], [-1.03, 0.89, 18.08], [-3.1, 7.28, 18.72], [-3.1, 2.49, 19.5], [-1.03, 5.34, 19.9], [-1.03, 0.55, 20.69], [-3.14, 6.9, 21.3], [-1.04, 3.1, 21.35], [-3.19, 4.44, 22.12], [-3.34, 1.32, 22.98], [-1.29, 6.19, 23.18], [-1.13, 3.38, 23.87], [-3.09, 4.75, 24.74], [-0.97, 0.83, 24.39], [-2.43, 7.14, 25.81], [-2.48, 2.38, 25.85], [-9.28, 5.33, 6.73], [-9.28, 0.62, 7.06], [-11.34, 6.83, 7.66], [-9.28, 3.04, 8.0], [-11.35, 4.38, 8.64], [-11.35, 1.41, 9.3], [-9.29, 6.38, 9.78], [-9.28, 3.36, 10.58], [-11.35, 4.82, 11.21], [-9.29, 0.87, 11.3], [-11.35, 7.28, 11.98], [-11.35, 2.49, 12.76], [-9.29, 5.34, 13.16], [-9.29, 0.55, 13.94], [-11.35, 6.93, 14.58], [-9.29, 3.02, 14.71], [-11.35, 4.46, 15.35], [-11.35, 1.43, 16.13], [-9.29, 6.4, 16.53], [-9.29, 3.36, 17.31], [-11.35, 4.81, 17.95], [-9.29, 0.89, 18.08], [-11.35, 7.28, 18.72], [-11.35, 2.49, 19.5], [-9.29, 5.34, 19.9], [-9.29, 0.55, 20.69], [-11.34, 6.94, 21.39], [-9.28, 3.07, 21.39], [-11.34, 4.46, 22.01], [-11.33, 1.63, 22.6], [-8.98, 6.3, 23.27], [-9.26, 3.4, 23.96], [-11.43, 4.6, 24.65], [-9.41, 0.85, 24.59], [-11.36, 7.13, 24.07], [-11.46, 1.99, 25.32], [-7.64, 7.12, 43.73], [-7.64, 2.69, 43.73], [-5.53, 6.99, 43.01], [-5.53, 2.82, 43.02], [-4.29, 0.99, 43.27], [-8.4, 0.99, 42.87], [-2.26, 4.91, 42.58], [-4.8, 4.9, 42.51], [-7.95, 0.99, 40.81], [-5.4, 0.99, 40.83], [-5.33, 4.91, 40.49], [-7.4, 4.91, 40.23], [-2.25, 6.88, 39.74], [-2.25, 2.94, 39.74], [-4.53, 6.62, 39.63], [-4.53, 3.19, 39.63], [-7.64, 7.12, 37.58], [-7.64, 2.69, 37.59], [-5.35, 6.86, 37.49], [-5.35, 2.95, 37.49], [-4.33, 0.99, 36.92], [-8.45, 0.99, 36.7], [-2.32, 4.9, 36.5], [-4.85, 4.91, 36.42], [-7.95, 0.99, 34.69], [-5.42, 0.99, 34.6], [-5.36, 4.91, 34.4], [-7.43, 4.91, 34.18], [-2.26, 6.87, 33.61], [-2.25, 2.95, 33.61], [-4.55, 6.61, 33.52], [-4.54, 3.21, 33.52], [-7.66, 7.11, 31.48], [-7.65, 2.69, 31.47], [-5.38, 6.88, 31.37], [-5.38, 2.94, 31.37], [-4.28, 1.0, 30.87], [-8.43, 0.98, 30.55], [-2.26, 4.91, 30.12], [-4.8, 4.91, 30.37], [-7.89, 0.94, 28.55], [-5.37, 0.96, 28.6], [-5.4, 4.88, 28.4], [-7.47, 4.87, 28.19], [-2.3, 6.85, 27.37], [-2.28, 2.81, 27.37], [-4.6, 6.52, 27.42], [-4.58, 3.23, 27.47], [-1.45, 7.12, 43.73], [-1.45, 2.69, 43.73], [-11.72, 6.99, 43.01], [-11.72, 2.82, 43.02], [-10.48, 0.99, 43.27], [-2.21, 0.99, 42.87], [-8.46, 4.91, 42.58], [-10.99, 4.9, 42.51], [-1.76, 0.99, 40.81], [-11.59, 0.99, 40.83], [-11.52, 4.91, 40.49], [-1.2, 4.91, 40.23], [-8.44, 6.88, 39.74], [-8.44, 2.94, 39.74], [-10.72, 6.62, 39.63], [-10.72, 3.19, 39.63], [-1.45, 7.12, 37.58], [-1.45, 2.69, 37.59], [-11.54, 6.86, 37.49], [-11.54, 2.95, 37.49], [-10.53, 0.99, 36.92], [-2.26, 0.99, 36.7], [-8.51, 4.9, 36.5], [-11.04, 4.91, 36.42], [-1.75, 0.99, 34.69], [-11.61, 0.99, 34.6], [-11.55, 4.91, 34.4], [-1.24, 4.91, 34.18], [-8.45, 6.87, 33.61], [-8.44, 2.95, 33.61], [-10.74, 6.61, 33.52], [-10.74, 3.21, 33.52], [-1.47, 7.09, 31.45], [-1.46, 2.71, 31.42], [-11.58, 6.97, 31.4], [-11.55, 2.95, 31.37], [-10.52, 1.02, 30.72], [-2.21, 0.98, 30.55], [-8.61, 4.89, 30.51], [-11.12, 4.98, 30.34], [-1.72, 0.93, 28.51], [-11.57, 1.02, 28.3], [-11.4, 4.93, 28.29], [-1.11, 4.85, 27.8], [-8.33, 6.83, 27.35], [-8.26, 2.86, 27.38], [-10.64, 6.61, 27.31], [-10.55, 3.27, 27.46]], "largest_force_eV_per_A": 0.056}, "notes_on_the_results": {"warnings": ["The joined cell has rearranged, moving an atom of H in BaH₂ by 1.4 Å, and another search could end elsewhere.", "The comparison with measurements had no search of the whole zone, and took every spin–orbit shift from r²SCAN, so it doesn't test how the edges of BaH₂ are found here."]}, "run_times": ["structure search with the learned potential PET-MAD and D3 (204 atoms): 490 s on 16 vCPUs (AMD EPYC).", "r²SCAN+rVV10 potentials and edges of a bulk crystal in our DFT code, 2 runs (12 to 16 atoms): 6 to 9 s each on 16 vCPUs (AMD EPYC).", "HSE06 band edges of a bulk crystal in our DFT code, 2 runs (12 to 16 atoms): 14 to 15 s each on 16 vCPUs (AMD EPYC, Intel Xeon).", "r²SCAN+rVV10 relaxation of a slab in our DFT code, 3 runs (96 to 204 atoms): 119 to 1,191 s each on 16 vCPUs (Intel Xeon).", "r²SCAN+rVV10 single point of a slab in our DFT code, 3 runs (96 to 204 atoms): 73 to 745 s each on 16 vCPUs (Intel Xeon).", "HSE06 band edges of BaH₂, at listed points and over the zone, in our DFT code (12 atoms): 13 s on 16 vCPUs (Intel Xeon).", "HSE06 band edges of AgCu₂PS₄, at listed points and over the zone, in our DFT code (16 atoms): 28 s on 16 vCPUs (AMD EPYC)."]}